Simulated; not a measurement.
{"formula": "Fr2NaLuBr6", "space_group": "Fm-3m", "property": "effective masses", "method": {"name": "r²SCAN+rVV10 without spin–orbit coupling or phonons, as the bare bands' conductivity masses, averaged over each edge's carriers at 300 K", "program": "The DFT code and BoltzTraP2 26.3.1", "known_error": "In our tests against HSE06 with spin–orbit coupling, r²SCAN's mean masses were 8% off for the electrons of 12 semiconductors and 13% off for the holes of nine, which were mostly too light."}, "notes": ["The distance to the next band is the least at one k-point, among the states within 0.1 eV of the edge.", "Spin–orbit coupling on its heavy atoms can change the masses markedly.", "Spin–orbit coupling splits a degenerate valence top, and in our tests on nine cubic crystals made the holes' density-of-states mass 1.8 times lighter.", "The remaining notes are on the crystal's structure and ground state.", "Nearly all the compounds of Fr from which the hull is built are copies of like elements' compounds, so a missing competing phase is likelier than usual.", "The gap of a halide in r²SCAN+rVV10 is typically 25 to 35% too narrow, by our tests.", "With spin–orbit coupling a gap in r²SCAN+rVV10 is usually too narrow, so it needn't be nearer the real one than the gap without."], "values": {"electron_mass_mₑ": 1.5, "electron_density_of_states_mass_mₑ": 4.0, "effective_density_of_conduction_states_at_300_K_per_cm3": 2e+20, "conduction_bottom_at": "Γ", "distance_to_the_next_conduction_band_eV": 0.0, "hole_mass_mₑ": 1.9, "hole_density_of_states_mass_mₑ": 7.3, "effective_density_of_valence_states_at_300_K_per_cm3": 4.9e+20, "valence_top_at": "Γ", "distance_to_the_next_valence_band_eV": 0.0}, "structure": {"cell": {"a": 11.173}, "sites": [["Fr", "8c", 0.25, 0.25, 0.25], ["Na", "4a", 0, 0, 0], ["Lu", "4b", 0.5, 0.5, 0.5], ["Br", "24e", 0.2563, 0, 0]], "relaxed_in": "r²SCAN+rVV10", "starting_structure": "a guess, made by putting other elements into another crystal's structure, with its cell estimated from like compounds, by learned potentials and a fit to DFT's volumes"}, "ground_state": {"method": "r²SCAN+rVV10", "program": "dft", "energy_above_hull_meV_per_atom": 0, "magnetic_order": "none"}, "notes_on_the_results": {"notes": ["Three bands meet at the conduction bottom, to within 5 meV.", "Three bands meet at the valence top, to within 5 meV."]}, "run_times": {"this_property": ["r²SCAN+rVV10 single point with band energies, 2 runs (10 atoms, 3×3×3 k-mesh): 23 s (bands at 16 k-points) and 31 s (bands at 35 k-points) on 4 vCPUs (Intel Xeon).", "r²SCAN+rVV10 single point with band energies, 4 runs (10 atoms, 3×3×3 k-mesh): from 11 s (bands at 157 k-points) to 36 s (bands at 320 k-points) on 16 vCPUs, summing to 78 s.", "BoltzTraP2, band interpolation and Boltzmann transport (10 atoms, 10 bands, 264 irreducible k-points): 13 s on 4 vCPUs (AMD EPYC).", "Together these used 25 vCPU-minutes."]}}